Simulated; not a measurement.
{"property": "nucleation of a metal on a surface: a small cluster, flat against heaped", "metal": "Sb", "atoms": 6, "substrate": "a free monolayer of MoS₂, with one top S in 16 missing", "series": ["Sb clusters on a free monolayer of MoS₂, with one top S in 16 missing, by the number of atoms", "Clusters of 6 atoms on a free monolayer of MoS₂, with one top S in 16 missing, by the metal", "Clusters of 6 Sb atoms, by the substrate"], "slab": "The sheet has the bulk crystal's lattice, and one atom is held so that it can't drift. Its cell has 47 atoms.", "method": "Plane-wave PAW DFT, with a dipole correction, a 2×2 k-mesh and 0.03 eV of Gaussian smearing, from which the energies are extrapolated to none. r²SCAN+rVV10 (cutoff 450 eV) chose the structures. PBEsol (420 eV) and rev-vdW-DF2 (420 eV) relaxed those again wherever they give a value, with no wider search. All are on r²SCAN+rVV10's lattice. HSE06+D3(BJ) (420 eV) gives single points on r²SCAN+rVV10's structures. In the DFT code each final energy had a search for lower electronic states with collinear spins, which doesn't try every magnetic order. There is no spin–orbit, zero-point or thermal term, and no vibrations were calculated. The free atom is in each method's lowest state, which needn't be the real atom's.", "search": "The learned potentials PET-MAD-S v1.6.0 and PET-OMat-S v1.0.0 (with D3) and a third one relaxed 506 random, grown and altered starts, and any that split or came within 4.3 Å of its periodic image was dropped. r²SCAN+rVV10 at 450 eV on a 1×1 k-mesh shifted off Γ began to relax 18 of their low structures, and went on with 7, of which 4 had the full settings. A potential also chose some of the relaxations' steps, but every structure here ends on DFT's own forces (at most 0.06 eV/Å, or 0.08 in the other relaxed methods).", "definitions": "A cluster is heaped if an atom sits on top of others, or stands over 1.2 Å above one and clearly further from the slab, so an upright one counts. Any other is called flat, and can be tilted, puckered or even three-dimensional. Either may be a saddle. One under which a bond of the slab has parted counts apart, as reacted. Reactions, alloying and defects weren't searched for. But for their difference, the energies are of the lower of flat and heaped, and a positive binding is a gain.", "known_errors": "This method missed our own marks against measurements. In r²SCAN+rVV10, dimers' binding on metals had a median error of 47% (0.09 eV; always guessing the measured median gives 34%), too strong in 6 of 14, with the right sign in 10 of 11 changes over 0.1 eV. Lone atoms' binding, nearly all on metals, had a median error of 26% (0.53 eV; always guessing the measured median gives 15%), too strong in 21 of 26, with the right sign in 48 of 62 changes over 0.1 eV. Whether the flat cluster of six is the lower gave the observed wetting in 50 of 59 pairs, and wrongly said 'wets' in 9 and 'does not wet' in 0, while guessing that metals alone are wetted gets 50. No nitride, silica or passivated face was among these. A search of twice the effort from another seed, on 25 random pairs of this sort, ended over 0.1 eV lower for 8 of 129 structures and as much higher for 1 (by at most 1.2 eV, or 11% of that one's binding against free atoms). It found 6 forms that the first hadn't, and missed 3. With a denser mesh (and a metal one layer thicker) or a wider sheet, the binding per atom of 12 clusters of four against free atoms moved by at most 0.09 eV (2%). Heaped less flat moved by at most 0.11 eV (10% of its mean size), but for one case whose new search missed the lowest heap, by 2.0 eV.", "doubts": ["The lone adatom sits in the cell's one vacancy, so a binding against lone adatoms or smaller clusters sets one cluster on one vacancy against parts that each have their own. It's far weaker than the binding of an atom that arrives over the perfect sheet, and a negative value doesn't mean that the atoms repel.", "Some of these results are doubtful; see the notes after them."], "note": "Its flat form's atoms differ in height by 1.1 Å, so that form isn't a level layer.", "energies_eV": {"heaped less flat, for the whole cluster (positive if flat is lower)": {"r²SCAN+rVV10": -3.64, "PBEsol": -3.72, "rev-vdW-DF2": -3.21, "HSE06+D3(BJ)": -4.36}, "binding per atom, against lone adatoms": {"r²SCAN+rVV10": -0.57, "PBEsol": -0.7, "rev-vdW-DF2": -0.56, "HSE06+D3(BJ)": -0.97}, "binding of the last atom, against a lone adatom": {"r²SCAN+rVV10": -0.4, "PBEsol": -0.64, "rev-vdW-DF2": -0.38}, "binding per atom, against free atoms": {"r²SCAN+rVV10": 2.66, "PBEsol": 2.98, "rev-vdW-DF2": 2.8, "HSE06+D3(BJ)": 2.97}, "binding against two clusters, of 4 and 2 atoms": {"r²SCAN+rVV10": 0.79, "PBEsol": 0.66, "rev-vdW-DF2": 0.83, "HSE06+D3(BJ)": 0.11}, "binding against two clusters, of 3 and 3 atoms": {"r²SCAN+rVV10": 1.47, "PBEsol": 1.29, "rev-vdW-DF2": 1.42}}, "agreement_on_the_sign": {"heaped less flat, for the whole cluster (positive if flat is lower)": "all 4 methods agree", "binding per atom, against lone adatoms": "all 4 methods agree"}, "structures_in_r²SCAN+rVV10": {"surface_cell_ang": [[12.69, 0.0], [-6.35, 10.99]], "flat": {"shape": "three-dimensional", "raised_atoms": 0, "distances_between_neighbours_ang": [2.66, 2.66, 2.68, 2.95, 2.95, 2.95, 2.96], "each_atom's_nearest_in_the_slab_ang": ["S 3.27", "S 3.89", "S 3.38", "S 4.35", "S 3.31", "S 4.00"], "heights_over_the_clean_slab's_highest_atom_but_H_ang": [2.91, 3.64, 3.07, 4.02, 3.04, 3.74], "largest_move_of_a_slab_atom_but_H_ang": 0.01, "bader_charge_e": 0.3, "atoms'_Hirshfeld_moments_muB": [0.0, 0.4, -0.3, 0.0, -0.3, 0.3], "moment_of_the_cell_muB": 0.0, "highest_filled_and_lowest_empty_level_on_the_mesh_from_the_vacuum_eV": [-5.19, -4.62], "binding_within_the_cluster_lifted_off_and_frozen_eV": 11.19, "binding_of_that_frozen_cluster_to_the_slab_eV": 1.14, "distance_to_its_periodic_image_ang": 6.5, "atoms_from_its_middle_ang": ["Sb 0.55 1.11 -0.49", "Sb 3.13 -0.14 0.24", "Sb -3.08 0.10 -0.33", "Sb -0.54 -1.08 0.62", "Sb 1.90 -2.41 -0.37", "Sb -1.96 2.42 0.34"], "nearest_slab_atoms_ang": ["S -0.83 0.87 -3.45", "S 0.79 -1.91 -3.44", "S -4.02 0.94 -3.46", "S 2.39 0.88 -3.45", "S 3.96 -1.89 -3.42", "S -2.38 -1.89 -3.42"]}, "heaped": {"shape": "three-dimensional", "raised_atoms": 5, "distances_between_neighbours_ang": [2.8, 2.84, 2.84, 2.84, 2.86, 2.86, 2.88, 2.9], "each_atom's_nearest_in_the_slab_ang": ["S 3.43", "Mo 2.68, Mo 2.68, Mo 2.68", "S 3.79", "S 3.76", "S 4.41", "S 5.74"], "heights_over_the_clean_slab's_highest_atom_but_H_ang": [3.21, 0.31, 3.66, 3.51, 3.11, 5.67], "largest_move_of_a_slab_atom_but_H_ang": 0.16, "bader_charge_e": 0.42, "atoms'_Hirshfeld_moments_muB": [0.0, 0.0, 0.0, 0.0, 0.0, 0.0], "moment_of_the_cell_muB": 0.0, "highest_filled_and_lowest_empty_level_on_the_mesh_from_the_vacuum_eV": [-5.22, -3.29], "binding_within_the_cluster_lifted_off_and_frozen_eV": 12.19, "binding_of_that_frozen_cluster_to_the_slab_eV": 3.77, "distance_to_its_periodic_image_ang": 8.5, "atoms_from_its_middle_ang": ["Sb -0.93 2.14 -0.04", "Sb 0.85 -1.68 -2.93", "Sb 1.62 0.97 0.42", "Sb -1.84 -0.53 0.27", "Sb 0.74 -1.70 -0.13", "Sb -0.44 0.81 2.42"], "nearest_slab_atoms_ang": ["Mo -0.79 -0.74 -4.83", "Mo 0.86 -3.58 -4.82", "Mo 2.50 -0.74 -4.82", "S -2.35 -1.69 -3.28", "S -0.75 -4.46 -3.28", "S -0.74 1.09 -3.30", "S 2.46 1.10 -3.28", "S 2.46 -4.47 -3.28", "S 4.07 -1.69 -3.27", "S 0.86 -1.69 -6.30"]}}, "states_in_HSE06+D3(BJ)": {"flat": {"moment_of_the_cell_muB": 0.0, "highest_filled_and_lowest_empty_level_on_the_mesh_from_the_vacuum_eV": [-5.32, -4.46]}, "heaped": {"moment_of_the_cell_muB": 0.0, "highest_filled_and_lowest_empty_level_on_the_mesh_from_the_vacuum_eV": [-5.44, -3.08]}, "clean slab": {"band_edges_from_the_vacuum_on_a_3x3_mesh_through_Gamma_eV": [-6.25, -4.62]}, "D3's_part_of_heaped_less_flat_which_can_jump_with_coordination_eV": -0.25}, "lone_adatom": {"binding_against_the_free_atom_eV": {"r²SCAN+rVV10": 3.23, "PBEsol": 3.67, "rev-vdW-DF2": 3.36, "HSE06+D3(BJ)": 3.94}, "in_r²SCAN+rVV10": {"each_atom's_nearest_in_the_slab_ang": ["Mo 2.78, Mo 2.78, Mo 2.82, S 3.17, S 3.17"], "heights_over_the_clean_slab's_highest_atom_but_H_ang": [0.51], "largest_move_of_a_slab_atom_but_H_ang": 0.14, "bader_charge_e": 0.19, "atoms'_Hirshfeld_moments_muB": [0.2], "moment_of_the_cell_muB": 1.0, "highest_filled_and_lowest_empty_level_on_the_mesh_from_the_vacuum_eV": [-5.89, -5.67]}}, "free_atom's_unpaired_electrons": {"r²SCAN+rVV10": 3.0, "PBEsol": 3.0, "rev-vdW-DF2": 3.0, "HSE06+D3(BJ)": 3.0}, "clean_slab_in_r²SCAN+rVV10": {"band_edges_from_the_vacuum_on_a_3x3_mesh_through_Gamma_eV": [-6.02, -4.85]}, "other_runs": "Those of the lone adatom, the clean slab and the other references are in this pair's record of two atoms, and each smaller cluster's in its own.", "notes_on_the_results": {"doubts": ["Only the heaped cluster has an atom in the vacancy, so heaped less flat is largely the vacancy's binding, and not a preference of shape."]}, "run_times": ["relaxations with a learned potential, and not DFT, 5 runs (53 atoms): 1 to 39 s each on one shared H100.", "search for a cluster's structures on the learned potential PET-MAD-S v1.6.0 (53 atoms): 495 s on 8 vCPUs (AMD EPYC).", "search for a cluster's structures on the learned potential PET-OMat-S v1.0.0 (53 atoms): 387 s on 8 vCPUs (AMD EPYC).", "r²SCAN+rVV10 points of a first look at a cluster, in the DFT code, 10 runs (53 atoms): 73 to 188 s each on 8 vCPUs (AMD EPYC, AMD EPYC 9755).", "r²SCAN+rVV10 points of a first look at a cluster (first steps chosen on PET-MAD-S v1.6.0, corrected to them), in the DFT code, 4 runs (53 atoms): 92 to 118 s each on 8 vCPUs (AMD EPYC, AMD EPYC 9755).", "r²SCAN+rVV10 points of a first look at a cluster (first steps chosen on PET-OMat-S v1.0.0, corrected to them), in the DFT code, 4 runs (53 atoms): 82 to 135 s each on 8 vCPUs (AMD EPYC, AMD EPYC 9755).", "r²SCAN+rVV10 points that relax a cluster, in the DFT code, 3 runs (53 atoms): 36 to 48 s each on 8 vCPUs (AMD EPYC).", "r²SCAN+rVV10 points that relax a cluster (first steps chosen on PET-OMat-S v1.0.0, corrected to them), in the DFT code (53 atoms): 30 s on 8 vCPUs (AMD EPYC).", "r²SCAN+rVV10 points that relax a cluster (first steps chosen on PET-MAD-S v1.6.0, corrected to them), in the DFT code, 2 runs (53 atoms): 103 to 298 s each on 8 vCPUs (AMD EPYC, Intel Xeon).", "r²SCAN+rVV10 points that relax a cluster, with the search for lower states, in the DFT code, 2 runs (53 atoms): 356 to 882 s each on 16 vCPUs (AMD EPYC, Intel Xeon).", "r²SCAN+rVV10 points that relax a cluster, with the search for lower states (first steps chosen on PET-MAD-S v1.6.0, corrected to them), in the DFT code (53 atoms): 163 s on 16 vCPUs (AMD EPYC).", "r²SCAN+rVV10 points that relax a cluster, with the search for lower states (first steps chosen on PET-OMat-S v1.0.0, corrected to them), in the DFT code (53 atoms): 200 s on 16 vCPUs (AMD EPYC).", "PBEsol points that relax a cluster, with the search for lower states, in the DFT code (53 atoms): 149 s on 16 vCPUs (AMD EPYC).", "rev-vdW-DF2 points that relax a cluster, with the search for lower states, in the DFT code (53 atoms): 212 s on 16 vCPUs (AMD EPYC).", "HSE06+D3(BJ) single point of a cluster on its slab, with the search for lower states, in the DFT code, 2 runs (53 atoms): 490 to 1,228 s each on 32 vCPUs (AMD EPYC).", "r²SCAN+rVV10 single points of a cluster lifted off its slab, with the search for lower states, in the DFT code, 2 runs (6 atoms): 182 to 288 s each on 8 vCPUs (AMD EPYC, Intel Xeon).", "PBEsol points that relax a cluster, with the search for lower states (first steps chosen on PET-MAD-S v1.6.0, corrected to them), in the DFT code (53 atoms): 65 s on 16 vCPUs (AMD EPYC).", "rev-vdW-DF2 points that relax a cluster, with the search for lower states (first steps chosen on PET-MAD-S v1.6.0, corrected to them), in the DFT code (53 atoms): 99 s on 16 vCPUs (AMD EPYC)."]}